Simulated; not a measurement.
{"formula": "Mg2Rh4GaSi", "space_group": "P4/mmm", "property": "plasma frequency and Fermi velocity", "method": {"name": "r²SCAN", "program": "The DFT code and BoltzTraP2 26.3.1", "known_error": "In our tests on 28 metals, its plasma frequencies missed the measured ones by 13% in the median and were mostly too high, most of all in the magnets Fe and FeSn, at 1.7 and 2.6 times the measured."}, "notes": ["BoltzTraP2 interpolated the bands from 450 irreducible k-points. The sums over the Fermi surface are at 300 K, without spin–orbit coupling. The plasma frequency is Drude's, unscreened. All electrons are taken to have one mean free path λ, which isn't calculated. Correlations that make electrons heavier are left out."], "structure": {"cell": {"a": 4.236, "c": 6.018}, "sites": [["Mg", "1a", 0, 0, 0], ["Mg", "1d", 0.5, 0.5, 0.5], ["Rh", "4i", 0, 0.5, 0.2421], ["Ga", "1b", 0, 0, 0.5], ["Si", "1c", 0.5, 0.5, 0]], "relaxed_in": "r²SCAN", "starting_structure": "a guess, made by putting other elements into another crystal's structure, and relaxing or resizing it with learned potentials"}, "values": {"plasma_frequency_eV": 4.74, "rms_fermi_velocity_1e5_m_per_s": 7.92, "resistivity_times_mean_free_path_1e-16_ohm_m2": 19.4, "lowest_plasma_frequency_eV": 4.64, "highest_plasma_frequency_eV": 4.79, "resistivity_times_mean_free_path_along_best_axis_1e-16_ohm_m2": 19.0, "resistivity_times_mean_free_path_along_worst_axis_1e-16_ohm_m2": 20.2}, "ground_state": {"method": "r²SCAN", "program": "dft", "energy_above_hull_meV_per_atom": 0, "magnetic_order": "none"}, "notes_on_the_results": {"notes": ["The plasma frequency is 4.79 eV in the ab plane and 4.64 along c, with a root mean square of 4.74. On their own k-mesh, these sums have 0.18 states per eV and atom at the Fermi level.", "The resistivity times λ is 19.0 × 10⁻¹⁶ Ω m² in the ab plane and 20.2 along c, with a harmonic mean of 19.4."]}, "run_times": {"this_property": ["r²SCAN single point with band energies, 2 runs (8 atoms, 392 k-points): 13 s (bands at 75 k-points) and 16 s (bands at 189 k-points) on 4 vCPUs (AMD EPYC).", "r²SCAN single point with band energies, 3 runs (8 atoms, 392 k-points): from 8 s (bands at 450 k-points) to 9 s (bands at 320 k-points) on 16 vCPUs (AMD EPYC), summing to 25 s.", "BoltzTraP2, band interpolation and Boltzmann transport, 3 runs (8 atoms, 6 bands): from 12 s (75 irreducible k-points) to 13 s (450 irreducible k-points) on 4 vCPUs (AMD EPYC), summing to 38 s.", "Together these used 11 vCPU-minutes."]}}